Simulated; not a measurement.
{"material": "P4/nmm TaMoN(001) on P6₃mc CdSe(10-10)", "family": "metals on semiconductors and insulators", "design": {"substrate": "CdSe", "film": "TaMoN", "fit": 1}, "method": "One abrupt interface between two stoichiometric slabs in vacuum, at 0 K, with the film strained to the substrate. Indices are on the axes of each space group's standard setting. Each crystal was relaxed beforehand in r²SCAN+rVV10 in VASP. The learned potential PET-MAD ranked its faces and endings, and with D3 chose the arrangement, and but for magnetic metals and some other magnets set the film's thinning and inner displacements and each slab's far face, which DFT holds as they are. r²SCAN+rVV10 in our DFT code (PAW, 480 eV, dipole correction) relaxed up to 6 Å on each side of the interface, and the same atoms of each slab alone, for up to three pairs of endings. The values are those of the pair with the highest work of separation less the cost of its two cuts, which is the potential's less what the bare slabs gain in DFT. Band edges are those of the unstrained bulk crystals in HSE06, plus any spin–orbit shift from r²SCAN in VASP, lined up by the atoms' potentials in each slab's middle, and followed to the interface along any field there.", "check_against_measurements": {"summary": "The barriers were compared with published measurements on 249 pairs, whatever face was measured and with a pair's two barriers related by its measured gap, and were 0.45 eV off for electrons and 0.53 for holes (root mean square), with the largest misses on wide gaps. Their differences between two substrates under one metal beat predicting none, though for electrons only narrowly without the gaps of over 5 eV, but those between two metals on one substrate didn't: they were 0.44 eV off against 0.38, though 70% of those measured at 0.2 eV or more had the right sign. The works were compared with those of 62 pairs, mostly from liquid drops on ceramics or glass and then raised by 28% (the median by which the solid metals' calculated surface energies exceed their liquids' measured surface tensions), and were 0.76 J/m² too high on average, most of all on nitrides, SiC and diamond, and their differences were worse than predicting none (1.04 against 0.54 J/m²). The dipole is unchecked. Where two metals' barriers were calculated to differ by 0.65 eV or more, the measured difference was typically a third of that, so a ranking of metals is the calculation's, and may not hold in real contacts. The 25 electron barriers that were calculated at 0.6 eV or less, with 1.5 eV or more for holes, were 0.5 eV too low on average. About a fifth of the library was added after this comparison: most of its magnets, ordered alloys and semimetals, every crystal of over 24 atoms, and those with Pr, Nd or a noble gas. Eleven electron barriers with those metals, seven of them Cr's, were then 0.77 eV off, or 0.43 without Cr on BN, which was 2.2 eV too low. Three more were stopped unfinished.", "properties": {"electron barrier": {"bar": "missed, with an error in a change of substrate of 0.63 eV, against a bar of 0.40 and 1.31 for predicting no change", "least_change_taken_as_resolved": "0.65 eV"}, "hole barrier": {"bar": "missed, with an error in a change of substrate of 0.80 eV, against a bar of 0.40 and 1.71 for predicting no change", "least_change_taken_as_resolved": "0.8 eV"}}, "failed": {"a barrier's change between two metals on one substrate": "an error of 0.44 eV, against a bar of 0.40 and 0.38 for predicting no change", "work of separation": "an error in a change of 1.04 J/m², against a bar of 0.45 and 0.54 for predicting no change"}}, "known_limit": "Against measurements of liquid metals on crystals with a gap, this method's works of separation did worse than predicting no change. They are those of ideal, clean faces, and can be many times the measured ones, above all on diamond, SiC and nitrides.", "warnings": ["Nothing tests how far the two crystals would react in time, or whether this interface could be grown. Other faces, endings or oxygen contents can give very different values."], "caution": "Some of these results are doubtful; see the notes after them.", "substrate": {"formula": "CdSe", "space_group": "P6_3mc", "lattice_lengths_A": [4.328, 4.328, 7.049], "face": "(10-10)", "cells_in_the_ending": 1, "outer_planes_before_relaxing": "CdSe, CdSe at 1.2 Å", "on_the_relaxed_bare_face": "each element's outermost atom lies at a depth of 0.0 Å for Se and 0.8 Å for Cd", "hse06_gap_eV": 1.46, "r2scan_rvv10_gap_without_spin_orbit_coupling_eV": 1.08, "spin_orbit_coupling_included": true, "bare_ionisation_energy_eV": 6.23, "bare_electron_affinity_eV": 4.77}, "film": {"formula": "TaMoN", "space_group": "P4/nmm", "lattice_lengths_A": [3.072, 3.072, 7.81], "face": "(001)", "cells_in_the_ending": 1, "outer_planes_before_relaxing": "N, Ta at 0.3 Å, Mo at 2.2 Å", "on_the_relaxed_bare_face": "each element's outermost atom lies at a depth of 0.0 Å for N, 0.4 Å for Ta and 2.2 Å for Mo", "note": "The lattice lengths are the unstrained crystal's, and the bare levels the strained film's.", "bare_work_function_eV": 2.66}, "fit": "10 cells of TaMoN(001) on 3 of CdSe(10-10), with [110] along [1-210], in 91.5 Å² and 192 atoms; the film is strained by −0.4% and −2.6% in the plane and +1.1% along its normal", "values": {"electron_barrier_eV": -0.11, "hole_barrier_eV": 1.57, "work_of_separation_J_per_m2": 0.79, "shortest_distance_across_A": 2.53, "interface_dipole_eV": -1.99}, "standard_errors": {"electron_barrier_eV": 0.2, "hole_barrier_eV": 0.2, "interface_dipole_eV": 0.2}, "definitions": {"electron_barrier_eV": "The substrate's conduction edge less the Fermi level.", "hole_barrier_eV": "The Fermi level less the substrate's valence edge.", "work_of_separation_J_per_m2": "The energy to part the interface into two relaxed slabs, with the film still strained.", "shortest_distance_across_A": "The shortest distance between an atom of the substrate and one of the film.", "interface_dipole_eV": "How far joining raises the film's levels against the substrate's, from where a common vacuum level puts them.", "standard_errors": "Rough allowances for tied endings, a field in a slab, charge in r²SCAN's bands or a semimetal's gap on the k-mesh. They aren't statistical, and leave out the method's own error."}, "search": ["the learned potential PET-MAD, with D3's dispersion, relaxed 32 placings, and has a work of separation of 0.81 J/m² for this one", "CdSe ends, before relaxing and in one cell of its face, in CdSe, CdSe at 1.2 Å", "TaMoN ends, before relaxing and in one cell of its face, in N, Ta at 0.3 Å, Mo at 2.2 Å"], "other_endings": [], "bonding": "shortest distance across 2.53 Å (N–Cd, the film's atom first); contacts within 1.17 times their covalent radii and 0.7 Å of both atoms' shortest: Ta–Se 3.3 per nm² at 2.78–2.81 Å, Ta–Cd 1.1 per nm² at 2.79 Å", "structure": {"cell_A": [[4.328, 0.0, 0.0], [0.0, 21.146, 0.0], [0.0, 0.0, 50.4]], "symbols": "Cd Se Cd Se Cd Se Cd Se Cd Se Cd Se Cd Se Cd Se Cd Se Cd Se Cd Se Cd Se Cd Se Cd Se Cd Se Cd Se Cd Se Cd Se Cd Se Cd Se Cd Se Cd Se Cd Se Cd Se Cd Se Cd Se Cd Se Cd Se Cd Se Cd Se Cd Se Cd Se Cd Se Cd Se Cd Se Cd Se N Ta Mo Mo Ta N N Ta Mo Mo Ta N N Ta Mo Mo Ta N N Ta Mo Mo Ta N N Ta Mo Mo Ta N N Ta Mo Mo Ta N N Ta Mo Mo Ta N N Ta Mo Mo Ta N N Ta Mo Mo Ta N N Ta Mo Mo Ta N N Ta Mo Mo Ta N N Ta Mo Mo Ta N N Ta Mo Mo Ta N N Ta Mo Mo Ta N N Ta Mo Mo Ta N N Ta Mo Mo Ta N N Ta Mo Mo Ta N N Ta Mo Mo Ta N N Ta Mo Mo Ta N N Ta Mo Mo Ta N", "substrate_atoms": 72, "positions_from_the_learned_potential_A": [[2.17, 6.54, 7.81], [2.16, 4.15, 6.98], [0.0, 3.52, 8.33], [0.0, 0.8, 8.45], [0.0, 7.0, 10.96], [4.33, 4.35, 10.88], [2.16, 3.52, 12.16], [2.16, 0.87, 12.16], [2.16, 7.05, 14.66], [2.16, 4.39, 14.66], [0.0, 3.52, 15.91], [0.0, 0.87, 15.91], [4.33, 7.05, 18.4], [4.33, 4.39, 18.4], [2.16, 3.52, 19.65], [2.16, 0.87, 19.65], [2.16, 7.05, 22.15], [2.16, 4.39, 22.15], [0.0, 3.56, 23.43], [0.0, 0.88, 23.45], [4.33, 7.31, 26.06], [4.33, 4.56, 25.99], [2.16, 3.36, 26.89], [2.17, 0.76, 27.07], [2.17, 13.58, 7.81], [2.16, 11.2, 6.98], [0.0, 10.57, 8.33], [0.0, 7.85, 8.45], [0.0, 14.05, 10.96], [4.33, 11.4, 10.88], [2.16, 10.57, 12.16], [2.16, 7.92, 12.16], [2.16, 14.1, 14.66], [2.16, 11.44, 14.66], [0.0, 10.57, 15.91], [0.0, 7.92, 15.91], [4.33, 14.1, 18.4], [4.33, 11.44, 18.4], [2.16, 10.57, 19.65], [2.16, 7.92, 19.65], [2.16, 14.1, 22.15], [2.16, 11.44, 22.15], [0.0, 10.43, 23.25], [4.33, 7.82, 23.46], [4.32, 14.05, 25.65], [4.32, 11.44, 25.72], [2.15, 11.09, 27.06], [2.16, 8.42, 27.08], [2.17, 20.63, 7.81], [2.16, 18.25, 6.98], [0.0, 17.62, 8.33], [0.0, 14.9, 8.45], [0.0, 21.1, 10.96], [4.33, 18.45, 10.88], [2.16, 17.62, 12.16], [2.16, 14.97, 12.16], [2.16, 21.14, 14.66], [2.16, 18.49, 14.66], [0.0, 17.62, 15.91], [0.0, 14.97, 15.91], [4.33, 21.14, 18.4], [4.33, 18.49, 18.4], [2.16, 17.62, 19.65], [2.16, 14.97, 19.65], [2.16, 21.14, 22.15], [2.16, 18.49, 22.15], [0.0, 17.7, 23.39], [4.33, 15.05, 23.3], [0.0, 20.97, 25.86], [4.32, 18.32, 25.96], [2.15, 17.19, 27.08], [2.16, 14.42, 27.08], [4.32, 19.76, 43.42], [4.32, 0.73, 43.05], [4.32, 19.76, 41.2], [4.32, 0.73, 39.69], [4.33, 19.77, 37.85], [4.33, 0.73, 37.5], [4.33, 19.77, 35.57], [4.33, 0.73, 35.22], [4.32, 19.78, 33.37], [4.32, 0.73, 31.85], [4.33, 19.76, 30.02], [4.33, 0.73, 29.66], [4.32, 2.84, 43.42], [4.32, 4.96, 43.05], [4.32, 2.85, 41.2], [4.32, 4.96, 39.69], [4.33, 2.85, 37.85], [4.33, 4.96, 37.5], [4.33, 2.85, 35.57], [4.33, 4.96, 35.22], [4.32, 2.83, 33.37], [4.32, 4.96, 31.9], [4.33, 2.84, 30.02], [4.32, 4.96, 29.7], [2.16, 0.73, 43.42], [2.16, 2.85, 43.05], [2.16, 0.73, 41.2], [2.16, 2.85, 39.69], [2.16, 0.73, 37.85], [2.16, 2.85, 37.5], [2.16, 0.73, 35.57], [2.16, 2.85, 35.22], [2.16, 0.73, 33.39], [2.16, 2.82, 31.86], [2.16, 0.72, 29.81], [2.16, 2.87, 29.63], [4.32, 7.07, 43.42], [4.32, 9.19, 43.05], [4.32, 7.07, 41.2], [4.32, 9.19, 39.69], [4.33, 7.08, 37.85], [4.33, 9.19, 37.5], [4.33, 7.08, 35.57], [4.33, 9.19, 35.22], [4.32, 7.09, 33.38], [4.32, 9.2, 31.83], [4.33, 7.06, 30.03], [4.33, 9.17, 29.64], [2.16, 4.96, 43.42], [2.16, 7.08, 43.05], [2.16, 4.96, 41.2], [2.16, 7.08, 39.69], [2.16, 4.96, 37.85], [2.16, 7.08, 37.5], [2.16, 4.96, 35.57], [2.16, 7.08, 35.22], [2.16, 4.95, 33.38], [2.16, 7.1, 31.9], [2.16, 4.95, 30.06], [2.16, 7.02, 29.74], [4.32, 11.3, 43.42], [4.32, 13.42, 43.05], [4.32, 11.3, 41.2], [4.32, 13.42, 39.69], [4.33, 11.31, 37.85], [4.33, 13.42, 37.5], [4.33, 11.31, 35.57], [4.33, 13.42, 35.22], [4.32, 11.3, 33.34], [4.32, 13.41, 31.83], [4.33, 11.31, 29.97], [4.33, 13.44, 29.64], [2.16, 9.19, 43.42], [2.16, 11.3, 43.05], [2.16, 9.19, 41.2], [2.16, 11.3, 39.69], [2.16, 9.19, 37.85], [2.16, 11.31, 37.5], [2.16, 9.19, 35.57], [2.16, 11.31, 35.22], [2.16, 9.22, 33.38], [2.16, 11.31, 31.78], [2.16, 9.12, 29.81], [2.16, 11.31, 29.51], [4.32, 15.53, 43.42], [4.32, 17.65, 43.05], [4.32, 15.53, 41.2], [4.32, 17.65, 39.69], [4.33, 15.54, 37.85], [4.33, 17.65, 37.5], [4.33, 15.54, 35.57], [4.33, 17.65, 35.22], [4.32, 15.52, 33.38], [4.32, 17.66, 31.91], [4.33, 15.55, 30.05], [4.33, 17.65, 29.71], [2.16, 13.42, 43.42], [2.16, 15.53, 43.05], [2.16, 13.42, 41.2], [2.16, 15.53, 39.69], [2.16, 13.42, 37.85], [2.16, 15.54, 37.5], [2.16, 13.42, 35.57], [2.16, 15.54, 35.22], [2.16, 13.39, 33.38], [2.16, 15.51, 31.91], [2.16, 13.49, 29.82], [2.16, 15.58, 29.79], [2.16, 17.65, 43.42], [2.16, 19.76, 43.05], [2.16, 17.65, 41.2], [2.16, 19.76, 39.69], [2.16, 17.65, 37.85], [2.16, 19.77, 37.5], [2.16, 17.65, 35.57], [2.16, 19.77, 35.22], [2.16, 17.66, 33.4], [2.16, 19.79, 31.87], [2.16, 17.68, 29.98], [2.16, 19.75, 29.66]], "relaxed_positions_A": [[2.17, 6.54, 7.81], [2.16, 4.15, 6.98], [0.0, 3.52, 8.33], [0.0, 0.8, 8.45], [0.0, 7.0, 10.96], [4.33, 4.35, 10.88], [2.16, 3.52, 12.16], [2.16, 0.87, 12.16], [2.16, 7.05, 14.66], [2.16, 4.39, 14.66], [0.0, 3.52, 15.91], [0.0, 0.87, 15.91], [4.33, 7.05, 18.4], [4.33, 4.39, 18.4], [2.16, 3.52, 19.65], [2.16, 0.87, 19.65], [2.16, 7.05, 22.15], [2.16, 4.39, 22.15], [-0.0, 3.62, 23.49], [-0.0, 0.94, 23.42], [4.33, 7.41, 26.14], [4.33, 4.61, 26.05], [2.16, 3.35, 26.91], [2.16, 0.75, 27.14], [2.17, 13.58, 7.81], [2.16, 11.2, 6.98], [0.0, 10.57, 8.33], [0.0, 7.85, 8.45], [0.0, 14.05, 10.96], [4.33, 11.4, 10.88], [2.16, 10.57, 12.16], [2.16, 7.92, 12.16], [2.16, 14.1, 14.66], [2.16, 11.44, 14.66], [0.0, 10.57, 15.91], [0.0, 7.92, 15.91], [4.33, 14.1, 18.4], [4.33, 11.44, 18.4], [2.16, 10.57, 19.65], [2.16, 7.92, 19.65], [2.16, 14.1, 22.15], [2.16, 11.44, 22.15], [0.0, 10.39, 23.22], [4.33, 7.79, 23.48], [4.33, 14.02, 25.75], [4.33, 11.36, 25.66], [2.16, 11.27, 27.07], [2.16, 8.52, 27.16], [2.17, 20.63, 7.81], [2.16, 18.25, 6.98], [0.0, 17.62, 8.33], [0.0, 14.9, 8.45], [0.0, 21.1, 10.96], [4.33, 18.45, 10.88], [2.16, 17.62, 12.16], [2.16, 14.97, 12.16], [2.16, 21.14, 14.66], [2.16, 18.49, 14.66], [0.0, 17.62, 15.91], [0.0, 14.97, 15.91], [4.33, 21.14, 18.4], [4.33, 18.49, 18.4], [2.16, 17.62, 19.65], [2.16, 14.97, 19.65], [2.16, 21.14, 22.15], [2.16, 18.49, 22.15], [0.0, 17.64, 23.34], [4.33, 15.0, 23.35], [-0.0, 21.02, 25.84], [4.32, 18.4, 25.8], [2.16, 17.56, 27.17], [2.16, 14.16, 27.22], [4.32, 19.73, 43.49], [4.32, 0.7, 43.12], [4.32, 19.73, 41.27], [4.32, 0.7, 39.76], [4.32, 19.74, 37.91], [4.32, 0.71, 37.57], [4.32, 19.74, 35.64], [4.32, 0.71, 35.29], [4.32, 19.75, 33.44], [4.32, 0.71, 31.89], [4.32, 19.73, 30.09], [4.32, 0.7, 29.7], [4.32, 2.82, 43.49], [4.32, 4.93, 43.12], [4.32, 2.82, 41.27], [4.32, 4.93, 39.76], [4.32, 2.82, 37.91], [4.32, 4.94, 37.57], [4.32, 2.82, 35.64], [4.32, 4.94, 35.29], [4.32, 2.82, 33.43], [4.32, 4.93, 31.93], [4.32, 2.81, 30.07], [4.32, 4.93, 29.73], [2.16, 0.7, 43.49], [2.16, 2.82, 43.12], [2.16, 0.7, 41.27], [2.15, 2.82, 39.76], [2.16, 0.71, 37.91], [2.16, 2.82, 37.57], [2.16, 0.71, 35.64], [2.16, 2.82, 35.29], [2.16, 0.71, 33.43], [2.16, 2.81, 31.9], [2.16, 0.69, 29.91], [2.16, 2.84, 29.68], [4.32, 7.05, 43.49], [4.32, 9.16, 43.12], [4.32, 7.05, 41.27], [4.32, 9.16, 39.76], [4.32, 7.05, 37.91], [4.32, 9.17, 37.57], [4.32, 7.05, 35.64], [4.32, 9.17, 35.29], [4.32, 7.06, 33.44], [4.32, 9.17, 31.89], [4.32, 7.05, 30.08], [4.32, 9.15, 29.7], [2.16, 4.93, 43.49], [2.16, 7.05, 43.12], [2.16, 4.93, 41.27], [2.15, 7.05, 39.76], [2.16, 4.94, 37.91], [2.16, 7.05, 37.57], [2.16, 4.94, 35.64], [2.16, 7.05, 35.29], [2.16, 4.93, 33.44], [2.16, 7.06, 31.94], [2.16, 4.93, 30.07], [2.16, 7.0, 29.79], [4.32, 11.28, 43.49], [4.32, 13.39, 43.12], [4.32, 11.28, 41.27], [4.32, 13.39, 39.76], [4.32, 11.28, 37.91], [4.32, 13.39, 37.57], [4.32, 11.28, 35.64], [4.32, 13.4, 35.29], [4.32, 11.28, 33.41], [4.32, 13.39, 31.89], [4.32, 11.28, 30.06], [4.32, 13.41, 29.7], [2.16, 9.16, 43.49], [2.16, 11.28, 43.12], [2.16, 9.16, 41.27], [2.15, 11.28, 39.76], [2.16, 9.17, 37.91], [2.16, 11.28, 37.57], [2.16, 9.17, 35.64], [2.16, 11.28, 35.29], [2.16, 9.18, 33.43], [2.16, 11.28, 31.85], [2.16, 9.1, 29.91], [2.16, 11.27, 29.6], [4.32, 15.5, 43.49], [4.32, 17.62, 43.12], [4.32, 15.51, 41.27], [4.32, 17.62, 39.76], [4.32, 15.51, 37.91], [4.32, 17.62, 37.57], [4.32, 15.51, 35.64], [4.32, 17.62, 35.29], [4.32, 15.5, 33.45], [4.32, 17.63, 31.96], [4.32, 15.53, 30.09], [4.32, 17.63, 29.77], [2.16, 13.39, 43.49], [2.16, 15.51, 43.12], [2.16, 13.39, 41.27], [2.15, 15.51, 39.76], [2.16, 13.39, 37.91], [2.16, 15.51, 37.57], [2.16, 13.39, 35.64], [2.16, 15.51, 35.29], [2.16, 13.38, 33.43], [2.16, 15.5, 31.97], [2.16, 13.46, 29.91], [2.16, 15.54, 29.84], [2.16, 17.62, 43.49], [2.16, 19.74, 43.12], [2.16, 17.62, 41.27], [2.15, 19.74, 39.76], [2.16, 17.62, 37.91], [2.16, 19.74, 37.57], [2.16, 17.62, 35.64], [2.16, 19.74, 35.29], [2.16, 17.63, 33.46], [2.16, 19.75, 31.93], [2.16, 17.62, 29.96], [2.16, 19.73, 29.73]], "largest_force_eV_per_A": 0.037}, "notes_on_the_results": {"warnings": ["The Fermi level has reached r²SCAN's own conduction band, whose carriers hold it back, so the barriers are less sure. The edges are read just behind the relaxed atoms.", "A negative barrier's size isn't reliable, since the edges were corrected after the charge had settled, and the k-mesh misses the band's extremum. It means that there is little or no barrier, and that the other is about the gap."]}, "run_times": ["structure search with the learned potential PET-MAD and D3 (192 atoms): 248 s on 16 vCPUs (AMD EPYC).", "r²SCAN+rVV10 potentials and edges of a bulk crystal in our DFT code (4 atoms): 6 s on 16 vCPUs (AMD EPYC).", "HSE06 band edges of a bulk crystal in our DFT code (4 atoms): 26 s on 16 vCPUs (Intel Xeon).", "r²SCAN+rVV10 relaxation of a slab in our DFT code, 3 runs (72 to 192 atoms): 190 to 3,028 s each on 16 vCPUs (Intel Xeon).", "r²SCAN+rVV10 single point of a slab in our DFT code (192 atoms): 443 s on 60 vCPUs (Intel Xeon).", "r²SCAN+rVV10 single point of a slab in our DFT code, 2 runs (72 to 120 atoms): 165 to 167 s each on 16 vCPUs (Intel Xeon)."]}